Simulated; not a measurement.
{"material": "F-43m InP(100) on Pm-3m SrTiO₃(100)", "family": "junctions of semiconductors and insulators", "design": {"substrate": "SrTiO3", "film": "InP", "fit": 1}, "method": "One abrupt interface between two stoichiometric slabs in vacuum, at 0 K, with the film strained to the substrate. Indices are on the axes of each space group's standard setting. Each crystal was relaxed beforehand in r²SCAN+rVV10 in VASP. The learned potential PET-MAD ranked its faces and endings, and with D3 chose the arrangement, and but for magnetic metals and some other magnets set the film's thinning and inner displacements and each slab's far face, which DFT holds as they are. r²SCAN+rVV10 in our DFT code (PAW, 480 eV, dipole correction) relaxed up to 6 Å on each side of the interface, and the same atoms of each slab alone, for up to three pairs of endings. The values are those of the pair with the highest work of separation less the cost of its two cuts, which is the potential's less what the bare slabs gain in DFT. Band edges are those of the unstrained bulk crystals in HSE06, plus any spin–orbit shift from r²SCAN in VASP, lined up by the atoms' potentials in each slab's middle, and followed to the interface along any field there.", "check_against_measurements": {"summary": "The valence offsets were compared with published measurements on 103 pairs, whatever face was measured, and the conduction offsets on 40, many of them derived from measured gaps. They were 0.91 and 0.93 eV off (root mean square). Half of the valence offsets were within 0.38 eV, but 19 missed by over 1 eV, and the worst by 3.9 eV. Sorted afterwards, those with a face that is said to be made neutral by a partly filled plane, or with a warning of a field, did no better than predicting no change, and those with a gap of over 6 eV were about 1.2 eV off. The work and the dipole are unchecked. About a fifth of the library was added after this comparison: most of its magnets, ordered alloys and semimetals, every crystal of over 24 atoms, and those with Pr, Nd or a noble gas.", "properties": {"valence offset": {"bar": "missed, with a mean error in a change of 0.92 eV, against a bar of 0.35 and 1.76 for predicting no change", "least_change_taken_as_resolved": "0.95 eV"}, "conduction offset": {"bar": "missed, with a mean error in a change of 0.70 eV, against a bar of 0.35 and 1.42 for predicting no change", "least_change_taken_as_resolved": "0.95 eV"}}}, "known_limit": "Our DFT code often warns that a k-mesh, which is shifted off Γ, lacks the crystal's symmetry. For 107 bulk crystals with that warning, the HSE06 gaps were within 0.1 eV of VASP's. Its effect on the slabs is untested.", "warnings": ["Nothing tests how far the two crystals would react in time, or whether this interface could be grown. Other faces, endings or oxygen contents can give very different values."], "caution": "Some of these results are doubtful; see the notes after them.", "substrate": {"formula": "SrTiO3", "space_group": "Pm-3m", "lattice_lengths_A": [3.902, 3.902, 3.902], "face": "(100)", "cells_in_the_ending": 1, "outer_planes_before_relaxing": "TiO₂, SrO at 2.0 Å", "on_the_relaxed_bare_face": "each element's outermost atom lies at a depth of 0.0 Å for O, 0.1 Å for Ti and 1.8 Å for Sr", "hse06_gap_eV": 3.34, "r2scan_rvv10_gap_without_spin_orbit_coupling_eV": 2.27, "spin_orbit_coupling_included": true, "bare_ionisation_energy_eV": 7.17, "bare_electron_affinity_eV": 3.83}, "film": {"formula": "InP", "space_group": "F-43m", "lattice_lengths_A": [5.886, 5.886, 5.886], "face": "(100)", "cells_in_the_ending": 2, "outer_planes_before_relaxing": "In, P₂ at 1.5 Å, In₂ at 2.9 Å", "on_the_relaxed_bare_face": "each element's outermost atom lies at a depth of 0.0 Å for In and 0.2 Å for P", "note": "The lattice lengths are the unstrained crystal's, and the bare levels the strained film's.", "hse06_gap_eV": 1.38, "r2scan_rvv10_gap_without_spin_orbit_coupling_eV": 1.06, "spin_orbit_coupling_included": true, "bare_ionisation_energy_eV": 5.4, "bare_electron_affinity_eV": 4.02}, "fit": "4 cells of InP(100) on 5 of SrTiO₃(100), with [01-1] along [012], in 76.1 Å² and 189 atoms; the film is strained by +4.8% and +4.8% in the plane and −5.9% along its normal", "values": {"valence_offset_eV": 2.63, "conduction_offset_eV": 0.68, "work_of_separation_J_per_m2": 0.79, "shortest_distance_across_A": 2.25, "interface_dipole_eV": 0.86, "alignment": "staggered (type II), with the lower conduction edge in SrTiO₃ and the higher valence edge in InP"}, "standard_errors": {}, "definitions": {"valence_offset_eV": "The film's valence edge less the substrate's.", "conduction_offset_eV": "The film's conduction edge less the substrate's.", "work_of_separation_J_per_m2": "The energy to part the interface into two relaxed slabs, with the film still strained.", "shortest_distance_across_A": "The shortest distance between an atom of the substrate and one of the film.", "interface_dipole_eV": "How far joining raises the film's levels against the substrate's, from where a common vacuum level puts them."}, "search": ["the learned potential PET-MAD, with D3's dispersion, relaxed 32 placings of 4 pairs of endings, and has a work of separation of 0.81 J/m² for this one", "SrTiO₃ ends, before relaxing and in one cell of its face, in TiO₂, SrO at 2.0 Å", "InP(100) is made neutral by a partly filled outer plane, and ends, before relaxing and in 2 cells of its face, in In, P₂ at 1.5 Å, In₂ at 2.9 Å"], "other_endings": ["in the same DFT with SrTiO₃ ending in SrO, TiO₂ at 2.0 Å, which ranks 0.10 J/m² behind: valence offset +1.59 eV, conduction offset −0.36 eV, dipole +2.40 eV and work of separation 0.69 J/m², with a bare ionisation energy of 4.59 eV for SrTiO₃ and In–O nearest across (its joined cell's furthest atom, of In, moved 0.85 Å)", "in the same DFT with InP ending in P, In₂ at 1.5 Å, P₂ at 2.9 Å, which ranks 0.28 J/m² behind: valence offset +2.42 eV, conduction offset +0.47 eV, dipole +1.75 eV and work of separation 0.83 J/m², with a bare ionisation energy of 6.50 eV for InP and P–O nearest across (its joined cell's furthest atom, of P, moved 1.08 Å; less sure, for a field in a slab, states deep in a bare slab's gap and the start of a reaction or of mixing)"], "bonding": "shortest distance across 2.25 Å (In–O, the film's atom first); contacts within 1.17 times their covalent radii and 0.7 Å of both atoms' shortest: In–O 5.3 per nm² at 2.25–2.32 Å, P–Ti 2.6 per nm² at 2.63 Å, In–Ti 2.6 per nm² at 2.86–2.91 Å", "structure": {"cell_A": [[3.902, 7.804, 0.0], [-7.804, 3.902, 0.0], [0.0, 0.0, 53.76]], "symbols": "Sr O Ti O O Sr O Ti O O Sr O Ti O O Sr O Ti O O Sr O Ti O O Sr O Ti O O Sr O Ti O O Sr O Ti O O Sr O Ti O O Sr O Ti O O Sr O Ti O O Sr O Ti O O Sr O Ti O O Sr O Ti O O Sr O Ti O O Sr O Ti O O Sr O Ti O O Sr O Ti O O Sr O Ti O O Sr O Ti O O Sr O Ti O O Sr O Ti O O Sr O Ti O O Sr O Ti O O Sr O Ti O O In P P In In P P In In P P In In P P In In P P In In P P In In P P In In P P In In P P In In P P In In P P In In P P In In P P In In P P In In P P In In P P In", "substrate_atoms": 125, "positions_from_the_learned_potential_A": [[-3.9, 3.9, 7.15], [-1.95, 5.85, 6.94], [-1.95, 5.85, 8.84], [-3.9, 5.85, 8.89], [-1.95, 3.9, 8.89], [-3.9, 3.9, 10.9], [-1.95, 5.85, 10.85], [-1.95, 5.85, 12.79], [-3.9, 5.85, 12.79], [-1.95, 3.9, 12.79], [-3.9, 3.9, 14.74], [-1.95, 5.85, 14.74], [-1.95, 5.85, 16.69], [-3.9, 5.85, 16.69], [-1.95, 3.9, 16.69], [-3.9, 3.9, 18.64], [-1.95, 5.85, 18.64], [-1.97, 5.84, 20.56], [-3.88, 5.85, 20.62], [-1.94, 3.9, 20.51], [-3.96, 3.89, 22.56], [-1.79, 5.73, 22.53], [-2.06, 5.83, 24.36], [-3.84, 5.83, 24.23], [-1.85, 3.92, 24.54], [-3.9, 7.81, 7.15], [-1.95, 9.75, 6.94], [-1.95, 9.76, 8.84], [-3.9, 9.75, 8.89], [-1.95, 7.8, 8.89], [-3.9, 7.8, 10.9], [-1.95, 9.75, 10.85], [-1.95, 9.76, 12.79], [-3.9, 9.76, 12.79], [-1.95, 7.8, 12.79], [-3.9, 7.8, 14.74], [-1.95, 9.76, 14.74], [-1.95, 9.76, 16.69], [-3.9, 9.76, 16.69], [-1.95, 7.8, 16.69], [-3.9, 7.8, 18.64], [-1.95, 9.76, 18.64], [-1.97, 9.76, 20.57], [-3.89, 9.75, 20.63], [-1.96, 7.8, 20.65], [-3.99, 7.81, 22.57], [-1.85, 9.86, 22.57], [-2.08, 9.58, 24.46], [-3.89, 9.75, 24.37], [-1.92, 7.77, 24.22], [-7.8, 3.9, 7.15], [-5.86, 5.85, 6.94], [-5.85, 5.85, 8.84], [-0.0, 1.95, 8.89], [-5.85, 3.9, 8.89], [-7.8, 3.9, 10.9], [-5.85, 5.85, 10.85], [-5.85, 5.85, 12.79], [0.0, 1.95, 12.79], [-5.85, 3.9, 12.79], [0.0, 0.0, 14.74], [-5.85, 5.85, 14.74], [-5.85, 5.85, 16.69], [0.0, 1.95, 16.69], [-5.85, 3.9, 16.69], [0.0, 0.0, 18.64], [-5.85, 5.85, 18.64], [-5.88, 5.86, 20.54], [0.0, 1.95, 20.62], [-5.85, 3.91, 20.56], [-3.89, 11.69, 22.5], [-5.84, 5.82, 22.54], [-5.95, 5.82, 24.37], [-0.01, 1.88, 24.24], [-5.78, 3.92, 24.72], [0.0, 3.9, 7.15], [1.95, 5.85, 6.94], [1.95, 5.85, 8.84], [-0.0, 5.85, 8.89], [-5.85, 7.8, 8.89], [0.0, 3.9, 10.9], [1.95, 5.85, 10.85], [1.95, 5.85, 12.79], [0.0, 5.85, 12.79], [1.95, 3.9, 12.79], [0.0, 3.9, 14.74], [1.95, 5.85, 14.74], [1.95, 5.85, 16.69], [0.0, 5.85, 16.69], [1.95, 3.9, 16.69], [0.0, 3.9, 18.64], [1.95, 5.85, 18.64], [1.92, 5.86, 20.58], [0.02, 5.87, 20.54], [-5.84, 7.79, 20.57], [0.03, 3.94, 22.6], [1.9, 5.73, 22.55], [1.95, 6.12, 24.45], [0.08, 5.77, 24.67], [-5.87, 7.66, 24.7], [0.0, 7.81, 7.15], [-1.95, 1.95, 6.94], [-1.95, 1.95, 8.84], [-0.0, 9.75, 8.89], [1.95, 7.8, 8.89], [0.0, 7.8, 10.9], [-1.95, 1.95, 10.85], [-1.95, 1.95, 12.79], [-3.9, 1.95, 12.79], [1.95, 7.8, 12.79], [0.0, 7.8, 14.74], [-1.95, 1.95, 14.74], [-1.95, 1.95, 16.69], [-3.9, 1.95, 16.69], [1.95, 7.8, 16.69], [0.0, 7.8, 18.64], [-1.95, 1.95, 18.64], [-1.97, 1.98, 20.54], [0.01, 9.73, 20.54], [1.98, 7.81, 20.66], [-0.04, 7.83, 22.5], [-2.08, 2.12, 22.52], [-1.94, 2.07, 24.35], [-3.81, 2.06, 24.68], [1.93, 7.86, 24.16], [-0.89, 0.97, 46.82], [-3.02, 2.05, 46.68], [-6.55, 3.81, 46.68], [-3.82, 9.76, 45.21], [-5.77, 5.86, 45.21], [-3.82, 4.88, 43.81], [-1.87, 8.78, 43.81], [-0.89, 0.98, 42.43], [-4.8, 2.93, 42.43], [-2.85, 1.95, 41.04], [-6.75, 3.9, 41.04], [-3.82, 9.76, 39.66], [-5.77, 5.85, 39.66], [-3.82, 4.88, 38.27], [-1.87, 8.78, 38.27], [-0.89, 0.98, 36.89], [-4.8, 2.93, 36.89], [-2.85, 1.95, 35.5], [-6.75, 3.9, 35.5], [-3.82, 9.76, 34.12], [-5.77, 5.85, 34.12], [-3.82, 4.88, 32.73], [-1.87, 8.78, 32.73], [-0.89, 0.98, 31.35], [-4.8, 2.93, 31.35], [-2.89, 1.88, 29.98], [-6.75, 3.89, 29.98], [-3.83, 9.77, 28.52], [0.07, 7.8, 28.39], [-3.48, 5.33, 27.33], [-1.84, 9.04, 27.09], [-4.49, 3.31, 26.45], [-2.84, 6.82, 46.82], [-4.98, 7.9, 46.68], [-0.7, 5.76, 46.68], [-1.87, 3.91, 45.21], [0.08, 7.81, 45.21], [2.03, 6.83, 43.81], [0.08, 2.93, 43.81], [-2.85, 6.83, 42.43], [1.06, 4.88, 42.43], [-4.8, 7.81, 41.04], [-0.89, 5.85, 41.04], [-1.87, 3.9, 39.66], [0.08, 7.81, 39.66], [2.03, 6.83, 38.27], [0.08, 2.93, 38.27], [-2.85, 6.83, 36.89], [1.06, 4.88, 36.89], [-4.8, 7.81, 35.5], [-0.89, 5.85, 35.5], [-1.87, 3.9, 34.12], [0.08, 7.81, 34.12], [2.03, 6.83, 32.73], [0.08, 2.93, 32.73], [-2.85, 6.83, 31.35], [1.06, 4.88, 31.35], [-4.79, 7.83, 29.98], [-0.86, 5.92, 29.99], [-1.87, 3.9, 28.76], [-5.76, 5.86, 28.62], [1.97, 6.57, 27.09], [-0.24, 2.45, 27.37], [0.72, 4.47, 26.45]], "relaxed_positions_A": [[-3.9, 3.9, 7.15], [-1.95, 5.85, 6.94], [-1.95, 5.85, 8.84], [-3.9, 5.85, 8.89], [-1.95, 3.9, 8.89], [-3.9, 3.9, 10.9], [-1.95, 5.85, 10.85], [-1.95, 5.85, 12.79], [-3.9, 5.85, 12.79], [-1.95, 3.9, 12.79], [-3.9, 3.9, 14.74], [-1.95, 5.85, 14.74], [-1.95, 5.85, 16.69], [-3.9, 5.85, 16.69], [-1.95, 3.9, 16.69], [-3.9, 3.9, 18.64], [-1.95, 5.85, 18.64], [-1.97, 5.85, 20.58], [-3.88, 5.85, 20.62], [-1.94, 3.9, 20.51], [-3.96, 3.88, 22.57], [-1.8, 5.74, 22.53], [-2.08, 5.84, 24.38], [-3.86, 5.83, 24.22], [-1.85, 3.92, 24.51], [-3.9, 7.81, 7.15], [-1.95, 9.75, 6.94], [-1.95, 9.76, 8.84], [-3.9, 9.75, 8.89], [-1.95, 7.8, 8.89], [-3.9, 7.8, 10.9], [-1.95, 9.75, 10.85], [-1.95, 9.76, 12.79], [-3.9, 9.76, 12.79], [-1.95, 7.8, 12.79], [-3.9, 7.8, 14.74], [-1.95, 9.76, 14.74], [-1.95, 9.76, 16.69], [-3.9, 9.76, 16.69], [-1.95, 7.8, 16.69], [-3.9, 7.8, 18.64], [-1.95, 9.76, 18.64], [-1.97, 9.76, 20.6], [-3.89, 9.75, 20.62], [-1.96, 7.8, 20.64], [-4.0, 7.81, 22.58], [-1.85, 9.84, 22.56], [-2.11, 9.59, 24.51], [-3.9, 9.75, 24.38], [-1.94, 7.76, 24.22], [-7.8, 3.9, 7.15], [-5.86, 5.85, 6.94], [-5.85, 5.85, 8.84], [-0.0, 1.95, 8.89], [-5.85, 3.9, 8.89], [-7.8, 3.9, 10.9], [-5.85, 5.85, 10.85], [-5.85, 5.85, 12.79], [0.0, 1.95, 12.79], [-5.85, 3.9, 12.79], [0.0, 0.0, 14.74], [-5.85, 5.85, 14.74], [-5.85, 5.85, 16.69], [0.0, 1.95, 16.69], [-5.85, 3.9, 16.69], [0.0, 0.0, 18.64], [-5.85, 5.85, 18.64], [-5.88, 5.86, 20.56], [0.0, 1.95, 20.61], [-5.84, 3.91, 20.56], [-3.88, 11.69, 22.52], [-5.83, 5.82, 22.53], [-5.94, 5.82, 24.38], [0.01, 1.88, 24.21], [-5.78, 3.9, 24.71], [0.0, 3.9, 7.15], [1.95, 5.85, 6.94], [1.95, 5.85, 8.84], [-0.0, 5.85, 8.89], [-5.85, 7.8, 8.89], [0.0, 3.9, 10.9], [1.95, 5.85, 10.85], [1.95, 5.85, 12.79], [0.0, 5.85, 12.79], [1.95, 3.9, 12.79], [0.0, 3.9, 14.74], [1.95, 5.85, 14.74], [1.95, 5.85, 16.69], [0.0, 5.85, 16.69], [1.95, 3.9, 16.69], [0.0, 3.9, 18.64], [1.95, 5.85, 18.64], [1.92, 5.86, 20.6], [0.01, 5.87, 20.54], [-5.84, 7.79, 20.56], [0.02, 3.95, 22.6], [1.9, 5.73, 22.55], [1.93, 6.12, 24.48], [0.06, 5.8, 24.67], [-5.88, 7.67, 24.69], [0.0, 7.81, 7.15], [-1.95, 1.95, 6.94], [-1.95, 1.95, 8.84], [-0.0, 9.75, 8.89], [1.95, 7.8, 8.89], [0.0, 7.8, 10.9], [-1.95, 1.95, 10.85], [-1.95, 1.95, 12.79], [-3.9, 1.95, 12.79], [1.95, 7.8, 12.79], [0.0, 7.8, 14.74], [-1.95, 1.95, 14.74], [-1.95, 1.95, 16.69], [-3.9, 1.95, 16.69], [1.95, 7.8, 16.69], [0.0, 7.8, 18.64], [-1.95, 1.95, 18.64], [-1.98, 1.98, 20.57], [0.01, 9.73, 20.54], [1.97, 7.81, 20.65], [-0.05, 7.84, 22.54], [-2.07, 2.11, 22.53], [-1.93, 2.06, 24.37], [-3.79, 2.04, 24.69], [1.93, 7.86, 24.15], [-0.89, 0.97, 46.85], [-3.03, 2.04, 46.71], [-6.55, 3.81, 46.71], [-3.82, 9.76, 45.24], [-5.78, 5.85, 45.24], [-3.82, 4.88, 43.84], [-1.88, 8.77, 43.84], [-0.9, 0.97, 42.46], [-4.8, 2.92, 42.46], [-2.85, 1.95, 41.07], [-6.75, 3.9, 41.07], [-3.83, 9.75, 39.69], [-5.78, 5.85, 39.69], [-3.83, 4.88, 38.3], [-1.88, 8.78, 38.3], [-0.9, 0.97, 36.92], [-4.8, 2.92, 36.92], [-2.85, 1.95, 35.54], [-6.75, 3.9, 35.54], [-3.83, 9.75, 34.15], [-5.78, 5.85, 34.15], [-3.83, 4.88, 32.77], [-1.88, 8.78, 32.77], [-0.9, 0.97, 31.38], [-4.8, 2.92, 31.38], [-2.9, 1.87, 30.0], [-6.75, 3.88, 29.99], [-3.82, 9.76, 28.54], [0.07, 7.79, 28.41], [-3.46, 5.35, 27.3], [-1.83, 9.04, 27.07], [-4.46, 3.32, 26.43], [-2.84, 6.82, 46.85], [-4.98, 7.9, 46.71], [-0.7, 5.76, 46.71], [-1.87, 3.9, 45.24], [0.08, 7.81, 45.24], [2.03, 6.83, 43.84], [0.08, 2.92, 43.84], [-2.85, 6.83, 42.46], [1.05, 4.88, 42.46], [-4.8, 7.8, 41.07], [-0.9, 5.85, 41.07], [-1.88, 3.9, 39.69], [0.08, 7.8, 39.69], [2.03, 6.83, 38.3], [0.08, 2.92, 38.3], [-2.85, 6.83, 36.92], [1.05, 4.88, 36.92], [-4.8, 7.8, 35.54], [-0.9, 5.85, 35.54], [-1.88, 3.9, 34.15], [0.08, 7.8, 34.15], [2.03, 6.83, 32.77], [0.08, 2.92, 32.77], [-2.85, 6.83, 31.38], [1.05, 4.88, 31.38], [-4.79, 7.83, 29.99], [-0.86, 5.92, 30.0], [-1.88, 3.89, 28.78], [-5.77, 5.86, 28.62], [1.97, 6.56, 27.07], [-0.27, 2.43, 27.33], [0.7, 4.46, 26.46]], "largest_force_eV_per_A": 0.073}, "notes_on_the_results": {"warnings": ["InP's bare levels, and so the dipole, are those of its partly filled plane, and may be far from a real surface's. So may the line-up, where the crystals hardly bond."]}, "run_times": ["structure search with the learned potential PET-MAD and D3 (189 atoms): 442 s on 16 vCPUs (Intel Xeon).", "r²SCAN+rVV10 potentials and edges of a bulk crystal in our DFT code, 2 runs (2 to 5 atoms): 4 to 13 s each on 16 vCPUs (AMD EPYC, Intel Xeon).", "HSE06 band edges of a bulk crystal in our DFT code, 2 runs (2 to 5 atoms): 5 to 19 s each on 16 vCPUs (Intel Xeon).", "r²SCAN+rVV10 relaxation of a slab in our DFT code, 7 runs (64 to 189 atoms): 40 to 1,018 s each on 16 vCPUs (AMD EPYC, Intel Xeon).", "r²SCAN+rVV10 single point of a slab in our DFT code, 3 runs (189 atoms): 229 to 544 s each on 60 vCPUs (AMD EPYC, Intel Xeon).", "r²SCAN+rVV10 single point of a slab in our DFT code, 4 runs (64 to 125 atoms): 71 to 186 s each on 16 vCPUs (AMD EPYC)."]}